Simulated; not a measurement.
{"formula": "Tc2O3Cl4", "space_group": "C2/m", "property": "orbital make-up of the electronic states", "method": {"name": "r²SCAN+rVV10, with Löwdin's projections of the states", "program": "our DFT code", "known_error": "In our tests on 61 crystals, our DFT code and VASP agreed within 0.05 eV on a centre and 1 point on a share nine times in ten, but another choice of orbitals often changes a share by 10 to 60% of itself, and typically moves a centre by 0.1 eV, or by 0.3 for an early metal's d and 0.7 for a metal's p."}, "notes": ["Our DFT code projects the states on free atoms' orbitals, made orthogonal by Löwdin's method, and our own script averages over energy, so counts and shares are approximate.", "A shell's centre is the mean energy of the middle 80% of its filled states, over all its element's atoms, and its marks are the means around their 10% and 90% points. Its count includes its share of the bonds, so a formally empty shell has one too.", "What a shell has below the lowest energy that is counted, as in the 2s bands of N, O and F, is left out, so its count can be short.", "Energies are from the Fermi level, and states are counted down to −12 eV. A shell may have gaps between its marks, so its centre is a mean and needn't be a level. Weight in a distant band can pull a mark far out, and the centre too.", "Densities of states are of both spins, and are converged to about 5%, except beside narrow peaks and in dips. Those at the Fermi level are averaged over about 0.1 eV, so beside a steep edge they take in its tail.", "The rest of the states lies in shells that aren't named, such as most elements' outer s, or in no orbital, as between the atoms. Most metals' empty p shells aren't projected on, so their neighbours' counts and shares take in part of that weight.", "The remaining notes are on the crystal's structure and ground state.", "Without a U, r²SCAN+rVV10 can turn an insulating oxide or halide with moments into a metal.", "r²SCAN+rVV10 can give a metal moments that are too large, or that the real one lacks, and can choose the wrong order."], "values": {"filled_shells": {"Tc 4d": {"electrons_per_atom": 4.8, "centre_eV": -4.47, "lower_mark_eV": -7.6, "upper_mark_eV": -0.7}, "O 2p": {"electrons_per_atom": 4.7, "centre_eV": -5.03, "lower_mark_eV": -7.8, "upper_mark_eV": -2.2}, "Cl 3p": {"electrons_per_atom": 5.3, "centre_eV": -3.07, "lower_mark_eV": -5.3, "upper_mark_eV": -1.5}}, "states_at_the_fermi_level_per_eV_per_atom": 0.11, "mean_states_per_eV_per_atom_in_ranges_from_the_fermi_level": {"−1.5 to 0 eV": 0.3, "−0.3 to 0 eV": 0.12, "0 to 0.3 eV": 0.26, "0 to 1.5 eV": 0.47}, "shares_at_the_fermi_level_percent": {"Tc 4d": 57, "O 2p": 33, "Cl 3p": 8, "the rest": 2}, "states_at_the_fermi_level_per_eV_per_atom_of_its_element": {"Tc 4d": 0.28, "O 2p": 0.11, "Cl 3p": 0.02}}, "structure": {"cell": {"a": 15.019, "b": 3.696, "c": 6.659, "beta": 99.85}, "sites": [["Tc", "4i", 0.0519, 0, 0.2683], ["O", "2a", 0, 0, 0], ["O", "4i", 0.4503, 0, 0.7195], ["Cl", "4i", 0.1008, 0, 0.6386], ["Cl", "4i", 0.1979, 0, 0.2213]], "relaxed_in": "r²SCAN+rVV10", "starting_structure": "a guess, made by putting other elements into another crystal's structure, and relaxing or resizing it with learned potentials"}, "ground_state": {"method": "r²SCAN+rVV10", "program": "our DFT code", "energy_above_hull_meV_per_atom": 0, "magnetic_order": "antiferromagnetic"}, "notes_on_the_results": {"notes": ["Within 1.5 eV of the Fermi level the density of states, per eV and atom and averaged over about 0.1 eV, is highest (1.25) at +1.05 eV. It stays above half of that from +0.88 to +1.23 eV. Within 1.5 eV of the Fermi level it is lowest (0.012) at the lower end of that range."]}, "run_times": {"this_property": ["Our DFT code, r²SCAN+rVV10 single point with density of states (9 atoms, 600 k-points, 3,240-point k-mesh for the density of states, spin-polarised): 5.6 min on 16 vCPUs (Intel Xeon)."]}}